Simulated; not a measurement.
{"series": "Wet etching by peracetic acid with HF, as an oxidant, with 3 further water molecules: Si(SiH₃)–SiH₃, with OH or F on the centre", "what_changes": "the number of F groups on the centre", "about": "These values are gathered from the members' own records, and the series may have further members that aren't given here. A pair of members is compared in the methods that have both. The methods disagree on it if two put it in opposite orders, each by more than any stated margin, and it's otherwise too close to tell if one is within that margin. Signs are counted likewise. A percentage is null where the mean size is within the margin. Agreement between methods doesn't show that they're right.", "quantities": [{"quantity": "the free-energy barrier at 25 °C, in kJ/mol, as the largest rise from the separate reactants, their complex or an intermediate", "methods_and_checks": ["Each cluster is a free molecule, whose name gives the bond that breaks after a dash, or as atoms 1 and 2 of its SMILES, and one step's rate isn't a film's etch rate. The functionals' values are def2-TZVPD single points by PySCF 2.15.1, in SMD water unless another continuum is named, on B3LYP-D4's structures, which a learned potential proposed, and with B3LYP-D4's vibrations. Any CCSD(T) is Psi4 1.11's DLPNO, with MP2's correction to the basis limit and ωB97M-V's solvation. The separate reactants are the cluster alone, and the etchant with its waters, each at 1 mol/L but for water, which is pure. Every method's barrier is along the path whose top is the lowest found by ωB97M-V, though it may start from a minimum beside that path, and every method's highest free energy is on that same path, which needn't be the lowest by the other methods. These calculations missed their check against measurements. ωB97M-V's barriers are 13 kJ/mol (17%) off on average for molecules in water, and order 49 of 53 clearly different pairs rightly, but its differences are about as far off as the measured ones are large. Against films' etch rates it's 27 kJ/mol (30%) off for Si, Ge and their compounds, and 44 (54%) too low for metals' oxides. It orders only 24 of 35 clear pairs of films rightly, and wrongly makes nitride faster than silica in dilute HF, and Ge slower than Si in H₂O₂.", "In our oxidations by peroxides, ωB97M-V is on average 14 kJ/mol (about 12% of the barrier) above CCSD(T) at 100 highest saddles whose O–O is over 1.7 Å, by up to 49, but on average level with it at 292 shorter ones. So a barrier with a long O–O is probably too high, and its choice between two mechanisms with unlike O–O lengths is unreliable.", "The products' complex is the lowest oxidised form that was found, which may lie further steps beyond the last saddle.", "The etchant's parts start together, and the cost of bringing them together from a dilute bath is left out."], "members": [{"member": "Si(SiH₃)(OH)₂–SiH₃", "note": "Oxidation in several steps. Its zero leaves out the coming together of C₂H₄O₃ and HF from a dilute bath, whose free energy is +7 kJ/mol by ωB97M-V at 1 mol/L, from three waters round each.", "ωB97M-V": 79.2, "PBE0-D3(BJ)": 65.7, "r²SCAN-D4": 56.8, "LC-ωPBE-D3(BJ)": 92.0, "ωB97M-V in C-PCM": 83.3}, {"member": "Si(SiH₃)F₂–SiH₃", "note": "Oxidation in several steps. Its zero leaves out the coming together of C₂H₄O₃ and HF from a dilute bath, whose free energy is +7 kJ/mol by ωB97M-V at 1 mol/L, from three waters round each.", "ωB97M-V": 58.0, "PBE0-D3(BJ)": 49.6, "r²SCAN-D4": 29.4, "LC-ωPBE-D3(BJ)": 71.5, "ωB97M-V in C-PCM": 68.4}], "agreement": {"margin": 4.0, "all methods": {"on_each_member's_sign": {"agree": 2, "disagree": 0}, "on_each_pair's_order": {"agree": 1, "disagree": 0}}, "PBE0-D3(BJ) against ωB97M-V": {"on_each_member's_sign": {"agree": 2, "disagree": 0}, "on_each_pair's_order": {"agree": 1, "disagree": 0}, "mean_difference": -10.9, "mean_absolute_difference_as_percent_of_the_mean_size": 16.0, "mean_absolute_difference_in_changes_between_members_as_percent_of_their_mean_size": 24.1}, "r²SCAN-D4 against ωB97M-V": {"on_each_member's_sign": {"agree": 2, "disagree": 0}, "on_each_pair's_order": {"agree": 1, "disagree": 0}, "mean_difference": -25.5, "mean_absolute_difference_as_percent_of_the_mean_size": 37.2, "mean_absolute_difference_in_changes_between_members_as_percent_of_their_mean_size": 29.2}, "LC-ωPBE-D3(BJ) against ωB97M-V": {"on_each_member's_sign": {"agree": 2, "disagree": 0}, "on_each_pair's_order": {"agree": 1, "disagree": 0}, "mean_difference": 13.1, "mean_absolute_difference_as_percent_of_the_mean_size": 19.2, "mean_absolute_difference_in_changes_between_members_as_percent_of_their_mean_size": 3.3}, "ωB97M-V in C-PCM against ωB97M-V": {"on_each_member's_sign": {"agree": 2, "disagree": 0}, "on_each_pair's_order": {"agree": 1, "disagree": 0}, "mean_difference": 7.25, "mean_absolute_difference_as_percent_of_the_mean_size": 10.6, "mean_absolute_difference_in_changes_between_members_as_percent_of_their_mean_size": 29.7}}}, {"quantity": "the path's highest free energy above the separate reactants at 25 °C, in kJ/mol", "methods_and_checks": ["Each cluster is a free molecule, whose name gives the bond that breaks after a dash, or as atoms 1 and 2 of its SMILES, and one step's rate isn't a film's etch rate. The functionals' values are def2-TZVPD single points by PySCF 2.15.1, in SMD water unless another continuum is named, on B3LYP-D4's structures, which a learned potential proposed, and with B3LYP-D4's vibrations. Any CCSD(T) is Psi4 1.11's DLPNO, with MP2's correction to the basis limit and ωB97M-V's solvation. The separate reactants are the cluster alone, and the etchant with its waters, each at 1 mol/L but for water, which is pure. Every method's barrier is along the path whose top is the lowest found by ωB97M-V, though it may start from a minimum beside that path, and every method's highest free energy is on that same path, which needn't be the lowest by the other methods. These calculations missed their check against measurements. ωB97M-V's barriers are 13 kJ/mol (17%) off on average for molecules in water, and order 49 of 53 clearly different pairs rightly, but its differences are about as far off as the measured ones are large. Against films' etch rates it's 27 kJ/mol (30%) off for Si, Ge and their compounds, and 44 (54%) too low for metals' oxides. It orders only 24 of 35 clear pairs of films rightly, and wrongly makes nitride faster than silica in dilute HF, and Ge slower than Si in H₂O₂.", "In our oxidations by peroxides, ωB97M-V is on average 14 kJ/mol (about 12% of the barrier) above CCSD(T) at 100 highest saddles whose O–O is over 1.7 Å, by up to 49, but on average level with it at 292 shorter ones. So a barrier with a long O–O is probably too high, and its choice between two mechanisms with unlike O–O lengths is unreliable.", "The products' complex is the lowest oxidised form that was found, which may lie further steps beyond the last saddle.", "The etchant's parts start together, and the cost of bringing them together from a dilute bath is left out."], "members": [{"member": "Si(SiH₃)(OH)₂–SiH₃", "ωB97M-V": 79.2, "PBE0-D3(BJ)": 65.7, "r²SCAN-D4": 56.8, "LC-ωPBE-D3(BJ)": 92.0, "ωB97M-V in C-PCM": 83.3}, {"member": "Si(SiH₃)F₂–SiH₃", "ωB97M-V": 58.0, "PBE0-D3(BJ)": 49.6, "r²SCAN-D4": 29.4, "LC-ωPBE-D3(BJ)": 71.5, "ωB97M-V in C-PCM": 68.4}], "agreement": {"margin": 4.0, "all methods": {"on_each_member's_sign": {"agree": 2, "disagree": 0}, "on_each_pair's_order": {"agree": 1, "disagree": 0}}, "PBE0-D3(BJ) against ωB97M-V": {"on_each_member's_sign": {"agree": 2, "disagree": 0}, "on_each_pair's_order": {"agree": 1, "disagree": 0}, "mean_difference": -10.9, "mean_absolute_difference_as_percent_of_the_mean_size": 16.0, "mean_absolute_difference_in_changes_between_members_as_percent_of_their_mean_size": 24.1}, "r²SCAN-D4 against ωB97M-V": {"on_each_member's_sign": {"agree": 2, "disagree": 0}, "on_each_pair's_order": {"agree": 1, "disagree": 0}, "mean_difference": -25.5, "mean_absolute_difference_as_percent_of_the_mean_size": 37.2, "mean_absolute_difference_in_changes_between_members_as_percent_of_their_mean_size": 29.2}, "LC-ωPBE-D3(BJ) against ωB97M-V": {"on_each_member's_sign": {"agree": 2, "disagree": 0}, "on_each_pair's_order": {"agree": 1, "disagree": 0}, "mean_difference": 13.1, "mean_absolute_difference_as_percent_of_the_mean_size": 19.2, "mean_absolute_difference_in_changes_between_members_as_percent_of_their_mean_size": 3.3}, "ωB97M-V in C-PCM against ωB97M-V": {"on_each_member's_sign": {"agree": 2, "disagree": 0}, "on_each_pair's_order": {"agree": 1, "disagree": 0}, "mean_difference": 7.25, "mean_absolute_difference_as_percent_of_the_mean_size": 10.6, "mean_absolute_difference_in_changes_between_members_as_percent_of_their_mean_size": 29.7}}}]}